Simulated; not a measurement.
{"formula": "Fr3GeF7", "space_group": "P4/mbm", "property": "Bader charges", "method": {"name": "r²SCAN, with Bader's analysis of the density", "program": "our DFT code", "known_error": "In our tests on over 100 crystals, our DFT code's and VASP's mean charges of an element differed by 0.01 e in the median, and by about 0.3 e at most, in perchlorates, where our DFT code's match a calculation with all the electrons."}, "notes": ["Sites are numbered by element in the order of the structure's list, and are given only where an element's atoms differ by 0.05 e or more.", "A Bader charge is not an oxidation state: in a salt it's usually smaller, and in an alloy it also counts how the atoms share the space.", "Our own script averages the atoms' charges, and gives any maximum of the density on a bond between two like atoms of a non-metal or metalloid to those atoms.", "The values leave out spin–orbit coupling.", "The remaining notes are on the crystal's structure and ground state.", "Nearly all the compounds of Fr from which the hull is built are copies of like elements' compounds, so a missing competing phase is likelier than usual.", "The gap of a halide in r²SCAN is typically 25 to 35% too narrow, by our tests."], "structure": {"cell": {"a": 8.51, "c": 6.407}, "sites": [["Fr", "2a", 0, 0, 0], ["Fr", "4h", 0.1931, 0.6931, 0.5], ["Ge", "2d", 0, 0.5, 0], ["F", "2b", 0, 0, 0.5], ["F", "4g", 0.1499, 0.6499, 0], ["F", "8k", 0.3942, 0.8942, 0.2005]], "relaxed_in": "r²SCAN", "starting_structure": "a guess, made by putting other elements into another crystal's structure, with its cell estimated from like compounds, by learned potentials and a fit to DFT's volumes"}, "values": {"mean_charges_e": {"Fr": 0.94, "Ge": 2.79, "F": -0.8}, "charges_of_unlike_sites_e": {"F1": -0.9, "F2": -0.78, "F3": -0.79}, "mean_basin_volumes_Å3": {"Fr": 38.9, "Ge": 5.4, "F": 15.7}}, "ground_state": {"method": "r²SCAN", "program": "our DFT code", "energy_above_hull_meV_per_atom": 0, "magnetic_order": "none"}, "run_times": {"this_property": ["Our DFT code, r²SCAN single point with Bader charges (22 atoms, 72 k-points): 93 s on 4 vCPUs (Intel Xeon)."]}}